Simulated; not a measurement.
{"property": "how strain changes a point defect's energies", "host": "monoclinic ZrO2", "formula": "ZrO2", "defect": "Ga on a site of Zr paired with Ga on a site of Zr", "symbol": "Ga_Zr–Ga_Zr", "method": "Plane-wave PAW DFT, in a supercell of 144 sites with one k-point away from Γ, Gaussian smearing of 0.01 eV and no symmetry, at 0 K and without vibrations, dispersion or spin–orbit coupling. Each charge starts from its own lowest site, structure and spin, which a search of many sites, rebonded shapes and random moves had found in r²SCAN and HSE06, without strain and with an older build. HSE06 relaxed the atoms to 0.005 eV/Å without strain, and to 0.01 at each strain of the series. DD-r²SCAN and r²SCAN each moved the atoms again, without strain. Each method has its own lattice and elastic constants, and its cutoff's middle is 510 eV in HSE06, 570 eV in DD-r²SCAN and 570 eV in r²SCAN. DD-r²SCAN is a dielectric-dependent global hybrid on r²SCAN, whose 20.6% of exact exchange is the inverse of r²SCAN's optical permittivity. Each relaxed cell was searched for lower electronic states. A strained one starts from the unstrained structure and magnetic order, so another form may come lower under strain. Dipoles come from the stress less the perfect supercell's, averaged over the defect's own symmetry. Charged formation energies have Kumagai and Oba's correction, with r²SCAN's static permittivity and its slope in the strain. Their dipoles take the band edge's own slope, in place of the program's estimated offset.", "known_error": "Against measurements, and as a share of their mean size, HSE06 missed the volumes of 12 dopants in Si, Ge, GaAs and diamond by 20% on average, the pressure shifts of 16 levels in Si, Ge, GaAs and InP by 19%, and the traceless dipoles of 6 defects in Si and diamond by 26%, with every clear sign right. Most of those levels' shifts are largely the band's own. No other host was checked, and so no oxide or nitride.", "definitions": "Strain and stress are positive in tension. The conventional cell's a lies along x and its b in the plane of x and y, and tensors are listed as xx, yy, zz, yz, xz and xy. The elastic dipole is minus the formation energy's slope in the strain, with the atoms' chemical potentials fixed. The relaxation volume is that energy's slope in the pressure, where 1 Å³ is 6.24 meV/GPa. It's the crystal's change of volume at a fixed number of sites. An atom's listed neighbours are only its nearest, and may leave out bonds that are over about a tenth longer. A charged defect's values depend on where its electrons go, and have the Fermi level tied to the valence band's top unless they name the conduction band. Where a strain splits either edge, dipoles and slopes take its mean, while the series takes the highest valence state and the lowest conduction one. Under biaxial strain the crystal is a film on the named plane with a free face, and under uniaxial stress a bar along the named direction with free sides, both by linear elasticity. The values hold only for the printed form and its copies under the host's symmetry. Any form on an unlike site or along an unlike bond wasn't strained, though it can lie close in energy and have slopes of the other sign.", "notes": [], "host_crystal": {"space_group": "P2_1/c", "a_b_c_Å": {"HSE06": [5.15, 5.197, 5.323], "DD-r²SCAN": [5.135, 5.199, 5.305], "r²SCAN": [5.153, 5.225, 5.33]}, "β_in_HSE06_degrees": 99.6, "volume_per_atom_Å3": {"HSE06": 11.71, "DD-r²SCAN": 11.65, "r²SCAN": 11.8}, "bulk_modulus_GPa": {"HSE06": 203, "DD-r²SCAN": 185, "r²SCAN": 176}, "elastic_constants_in_HSE06_GPa": {"C11": 344, "C12": 177, "C13": 107, "C15": 45, "C22": 393, "C23": 170, "C25": -6, "C33": 293, "C35": 1, "C44": 87, "C46": -10, "C55": 92, "C66": 130}, "band_gap_eV": {"HSE06": 5.3, "DD-r²SCAN": 6.02, "r²SCAN": 4.15}, "gap_under_pressure_meV_per_GPa": {"HSE06": -3.6, "DD-r²SCAN": 1.9, "r²SCAN": 0.8}, "dipole_to_add_per_unit_charge_for_the_conduction_band_in_HSE06_eV": [0.1, 3.7, -3.5, 0.0, -2.1, 0.0]}, "states": [{"charge": 0, "net_spin_μB": 0, "structure_in_HSE06": {"point_group_within_0.1_Å": "1", "in_words": "One Ga has 4 O at 1.87 to 1.97 Å, and lies 0.41 Å from a site of Zr, which in the perfect crystal has 7 neighbours at a mean 2.15 Å. One Ga has 5 O at 1.87 to 2.02 Å, and lies 0.42 Å from a site of Zr, which in the perfect crystal has 7 neighbours at a mean 2.15 Å. One O lies between the sites, with 1 O at 1.46 Å and 1 Ga at 1.90 Å. A site of O, which in the perfect crystal has 3 neighbours at a mean 2.08 Å, is empty, with 1 Zr at 2.15 Å and 2 Ga at 2.38 to 2.43 Å from its middle. The host's other largest moves are O by 0.56 Å.", "nearest_atoms_Å": ["Ga -0.12 1.09 1.92", "Ga 0.48 -1.53 -1.27", "O 0.28 0.09 -0.29", "O 1.23 0.17 0.81", "O -1.56 2.03 1.18", "O -1.11 -0.43 2.36", "O -1.22 -2.30 -1.35", "O 0.72 2.40 2.98", "O 1.61 -2.74 -2.27", "O -0.22 -0.51 -2.84", "O 1.24 -2.52 0.32", "Zr -2.46 1.48 -0.63"]}, "Bader_charges_and_volumes_in_HSE06": "Ga +2.04 e and 7.7 Å³; Ga +2.03 e and 7.3 Å³; O -0.70 e and 12.7 Å³; the perfect host's O -1.36 e and 12.7 Å³; the perfect host's Zr +2.73 e and 9.8 Å³", "elastic_dipole_eV": {"HSE06": [-7.2, -6.2, 3.3, -1.6, -1.7, -1.1], "DD-r²SCAN": [-8.4, -8.4, 3.3, -1.3, -2.2, -1.0], "r²SCAN": [-7.3, -7.6, 3.6, -1.2, -2.1, -1.1]}, "relaxation_volume_Å3": {"HSE06": -1.4, "DD-r²SCAN": -1.0, "r²SCAN": -0.6}, "slopes_of_the_formation_energy": {"meV_per_%_of_biaxial_strain": {"(0 0 1)": {"HSE06": 158, "DD-r²SCAN": 195, "r²SCAN": 177}}, "meV_per_%_of_strain_under_uniaxial_stress": {"[1 0 0]": {"HSE06": 43, "DD-r²SCAN": 36, "r²SCAN": 31}}}}, {"charge": -2, "net_spin_μB": 0, "structure_in_HSE06": {"point_group_within_0.1_Å": "1", "in_words": "One Ga has 5 O at 1.92 to 2.06 Å, and lies 0.17 Å from a site of Zr, which in the perfect crystal has 7 neighbours at a mean 2.15 Å. One Ga has 5 O at 1.93 to 2.10 Å, and lies 0.18 Å from a site of Zr, which in the perfect crystal has 7 neighbours at a mean 2.15 Å. The host's other largest moves are O by 0.38 Å and O by 0.36 Å.", "nearest_atoms_Å": ["Ga -0.24 -1.49 1.34", "Ga 0.24 1.49 -1.34", "O -1.79 -0.40 1.07", "O -1.20 -2.95 2.16", "O -1.34 0.40 -1.58", "O 1.10 0.36 -0.01", "O -0.74 2.94 -0.49", "O 0.59 -0.21 2.65", "O -0.42 2.19 -3.13", "O -0.88 -2.19 -0.47", "O 1.38 -2.47 0.53", "O 1.86 2.57 -2.13", "O 1.66 2.79 0.64"]}, "Bader_charges_and_volumes_in_HSE06": "Ga +2.03 e and 7.7 Å³; Ga +2.04 e and 7.4 Å³", "elastic_dipole_eV": {"HSE06": [-0.4, -12.1, -1.8, -0.8, 1.8, 1.5], "DD-r²SCAN": [0.4, -15.0, 1.3, -1.0, 1.3, 1.6], "r²SCAN": [0.8, -13.9, 1.4, -0.9, 1.5, 1.5]}, "relaxation_volume_Å3": {"HSE06": -2.3, "DD-r²SCAN": 0.4, "r²SCAN": 0.4}, "relaxation_volume_with_the_Fermi_level_at_the_conduction_band_Å3": {"HSE06": -1.2, "DD-r²SCAN": -0.2, "r²SCAN": 0.2}, "slopes_of_the_formation_energy": {"meV_per_%_of_biaxial_strain": {"(0 0 1)": {"HSE06": 115, "DD-r²SCAN": 165, "r²SCAN": 150}}, "meV_per_%_of_strain_under_uniaxial_stress": {"[1 0 0]": {"HSE06": -38, "DD-r²SCAN": -62, "r²SCAN": -59}}}}], "levels": [{"transition": "(0/-2)", "notes": ["These charges' lowest forms are different centres, on unlike sites, along unlike axes or with their parts exchanged. So this level and its shifts hold only if the defect can move from one to the other."], "above_the_valence_band_eV": {"HSE06": 1.59, "DD-r²SCAN": 1.88, "r²SCAN": 0.77}, "growth_of_its_distance_from_the_valence_band_meV_per_GPa": {"HSE06": -3, "DD-r²SCAN": 4, "r²SCAN": 3}, "growth_of_its_distance_from_the_conduction_band_meV_per_GPa": {"HSE06": -1, "DD-r²SCAN": -3, "r²SCAN": -3}}], "agreement_of_the_methods": "Each of the defect's volumes and slopes has 3 methods. Of the 8 that aren't close to zero, they differ on the sign of 3 (the volume of the charge -2, the volume of the charge -2 at the conduction band and the shift of (0/-2) from the valence band), and their range is a median 48% of the largest size. They differ on the order of the charges' volumes.", "series_in_HSE06": {"hydrostatic_pressure": {"volume_change_%": [-1.5, 0.0, 1.5], "pressure_GPa": [2.91, 0.0, -3.05], "band_gap_eV": [5.294, 5.296, 5.311], "charge_0": {"change_in_formation_energy_meV": [-26, 0, 22], "mean_distance_from_Ga_to_its_4_nearest_O_Å": [1.894, 1.898, 1.903], "mean_distance_from_Ga_to_its_5_nearest_O_Å": [1.939, 1.945, 1.949]}, "charge_-2": {"change_in_formation_energy_meV": [-24, 0, 54], "mean_distance_from_Ga_to_its_5_nearest_O_Å": [1.99, 1.991, 1.994]}, "(0/-2)_between_different_centres_above_the_valence_band_eV": [1.586, 1.585, 1.601]}, "biaxial_strain_on_(0 0 1)": {"strain_%": [-2.0, -1.0, 0.0, 1.0, 2.0], "stress_GPa": [-8.19, -4.09, 0.0, 3.97, 7.74], "volume_change_per_unit_strain": 1.05, "band_gap_eV": [5.553, 5.396, 5.296, 5.226, 5.17], "rise_of_the_valence_top_beyond_its_mean_slope_meV": [-42, -12, 0, -10, -36], "charge_0": {"change_in_formation_energy_meV": [-433, -187, 0, 133, 216], "mean_distance_from_Ga_to_its_4_nearest_O_Å": [1.87, 1.884, 1.898, 1.91, 1.919], "mean_distance_from_Ga_to_its_5_nearest_O_Å": [1.958, 1.952, 1.945, 1.947, 1.95]}, "charge_-2": {"change_in_formation_energy_meV": [-267, -124, 0, 100, 166], "mean_distance_from_Ga_to_its_5_nearest_O_Å": [1.976, 1.984, 1.991, 1.997, 2.002]}, "(0/-2)_between_different_centres_above_the_valence_band_eV": [1.668, 1.617, 1.585, 1.569, 1.56]}, "uniaxial_stress_along_[1 0 0]": {"strain_%": [-1.0, 0.0, 1.0], "stress_GPa": [-2.3, 0.0, 2.43], "volume_change_per_unit_strain": 0.47, "band_gap_eV": [5.296, 5.296, 5.285], "charge_0": {"change_in_formation_energy_meV": [-46, 0, 39], "mean_distance_from_Ga_to_its_4_nearest_O_Å": [1.894, 1.898, 1.901], "mean_distance_from_Ga_to_its_5_nearest_O_Å": [1.951, 1.945, 1.943]}, "charge_-2": {"change_in_formation_energy_meV": [41, 0, -35], "mean_distance_from_Ga_to_its_5_nearest_O_Å": [1.99, 1.991, 1.993]}, "(0/-2)_between_different_centres_above_the_valence_band_eV": [1.629, 1.585, 1.548]}}, "run_times": ["HSE06 relaxation and search for lower states of the perfect supercell, in the DFT code (144 atoms): 37 s on one H200.", "HSE06 relaxation and search for lower states, in the DFT code, 2 runs (144 atoms): 32 to 35 s each on one H100.", "HSE06 relaxations and searches for lower states under strain of the perfect supercell, in the DFT code, 2 runs (144 atoms): 54 to 107 s each on one H100.", "HSE06 relaxations and searches for lower states under strain of the perfect supercell, in the DFT code (144 atoms): 51 s on one H200.", "HSE06 relaxations and searches for lower states under strain, in the DFT code, 2 runs (144 atoms): 204 to 220 s each on one H100.", "DD-r²SCAN relaxation and search for lower states of the perfect supercell, in the DFT code (144 atoms): 49 s on one H200.", "DD-r²SCAN relaxation and search for lower states, in the DFT code, 2 runs (144 atoms): 43 to 51 s each on one H100.", "r²SCAN relaxation and search for lower states of the perfect supercell, in the DFT code (144 atoms): 147 s on 8 vCPUs (AMD EPYC).", "r²SCAN relaxation and search for lower states, in the DFT code, 2 runs (144 atoms): 295 to 321 s each on 8 vCPUs (AMD EPYC 9755)."]}